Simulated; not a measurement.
{"material": "R-3 ScCl₃(0001) on P6₃/mmc MoS₂(0001)", "family": "junctions of semiconductors and insulators", "design": {"substrate": "MoS2", "film": "ScCl3", "fit": 1}, "method": "One abrupt interface between two stoichiometric slabs in vacuum, at 0 K, with the film strained to the substrate. Indices are on the axes of each space group's standard setting. Each crystal was relaxed beforehand in r²SCAN+rVV10 in VASP. The learned potential PET-MAD ranked its faces and endings, and with D3 chose the arrangement, and but for magnetic metals and some other magnets set the film's thinning and inner displacements and each slab's far face, which DFT holds as they are. r²SCAN+rVV10 in our DFT code (PAW, 480 eV, dipole correction) relaxed up to 6 Å on each side of the interface, and the same atoms of each slab alone, for up to three pairs of endings. The values are those of the pair with the highest work of separation less the cost of its two cuts, which is the potential's less what the bare slabs gain in DFT. Band edges are those of the unstrained bulk crystals in HSE06, plus any spin–orbit shift from r²SCAN in VASP, lined up by the atoms' potentials in each slab's middle, and followed to the interface along any field there.", "check_against_measurements": {"summary": "The valence offsets were compared with published measurements on 103 pairs, whatever face was measured, and the conduction offsets on 40, many of them derived from measured gaps. They were 0.91 and 0.93 eV off (root mean square). Half of the valence offsets were within 0.38 eV, but 19 missed by over 1 eV, and the worst by 3.9 eV. Sorted afterwards, those with a face that is said to be made neutral by a partly filled plane, or with a warning of a field, did no better than predicting no change, and those with a gap of over 6 eV were about 1.2 eV off. The work and the dipole are unchecked. About a fifth of the library was added after this comparison: most of its magnets, ordered alloys and semimetals, every crystal of over 24 atoms, and those with Pr, Nd or a noble gas.", "properties": {"valence offset": {"bar": "missed, with a mean error in a change of 0.92 eV, against a bar of 0.35 and 1.76 for predicting no change", "least_change_taken_as_resolved": "0.95 eV"}, "conduction offset": {"bar": "missed, with a mean error in a change of 0.70 eV, against a bar of 0.35 and 1.42 for predicting no change", "least_change_taken_as_resolved": "0.95 eV"}}}, "known_limit": "Our DFT code often warns that a k-mesh, which is shifted off Γ, lacks the crystal's symmetry. For 107 bulk crystals with that warning, the HSE06 gaps were within 0.1 eV of VASP's. Its effect on the slabs is untested.", "warnings": ["Nothing tests how far the two crystals would react in time, or whether this interface could be grown. Other faces, endings or oxygen contents can give very different values."], "substrate": {"formula": "MoS2", "space_group": "P6_3/mmc", "lattice_lengths_A": [3.175, 3.175, 12.402], "face": "(0001)", "cells_in_the_ending": 1, "outer_planes_before_relaxing": "S, Mo at 1.6 Å", "on_the_relaxed_bare_face": "each element's outermost atom lies at a depth of 0.0 Å for S and 1.6 Å for Mo", "hse06_gap_eV": 1.45, "r2scan_rvv10_gap_without_spin_orbit_coupling_eV": 1.01, "spin_orbit_coupling_included": true, "bare_ionisation_energy_eV": 5.73, "bare_electron_affinity_eV": 4.29}, "film": {"formula": "ScCl3", "space_group": "R-3", "lattice_lengths_A": [6.348, 6.348, 17.608], "face": "(0001)", "cells_in_the_ending": 1, "outer_planes_before_relaxing": "Cl₃, Sc₂ at 1.4 Å, Cl₃ at 2.8 Å", "on_the_relaxed_bare_face": "each element's outermost atom lies at a depth of 0.0 Å for Cl and 1.4 Å for Sc", "note": "The lattice lengths are the unstrained crystal's, and the bare levels the strained film's.", "hse06_gap_eV": 5.15, "r2scan_rvv10_gap_without_spin_orbit_coupling_eV": 4.08, "spin_orbit_coupling_included": false, "bare_ionisation_energy_eV": 8.87, "bare_electron_affinity_eV": 3.72}, "fit": "1 cell of ScCl₃(0001) on 4 of MoS₂(0001), with [2-1-10] along [11-20], in 34.9 Å² and 80 atoms; the film is strained by +0.0% and +0.0% in the plane and +0.5% along its normal", "values": {"valence_offset_eV": -3.19, "conduction_offset_eV": 0.52, "work_of_separation_J_per_m2": 0.23, "shortest_distance_across_A": 3.47, "interface_dipole_eV": -0.05, "alignment": "straddling (type I), with the lower conduction edge in MoS₂ and the higher valence edge in MoS₂"}, "standard_errors": {}, "definitions": {"valence_offset_eV": "The film's valence edge less the substrate's.", "conduction_offset_eV": "The film's conduction edge less the substrate's.", "work_of_separation_J_per_m2": "The energy to part the interface into two relaxed slabs, with the film still strained.", "shortest_distance_across_A": "The shortest distance between an atom of the substrate and one of the film.", "interface_dipole_eV": "How far joining raises the film's levels against the substrate's, from where a common vacuum level puts them."}, "search": ["the learned potential PET-MAD, with D3's dispersion, relaxed 32 placings, and has a work of separation of 0.25 J/m² for this one", "MoS₂ ends, before relaxing and in one cell of its face, in S, Mo at 1.6 Å", "ScCl₃ ends, before relaxing and in one cell of its face, in Cl₃, Sc₂ at 1.4 Å, Cl₃ at 2.8 Å"], "other_endings": [], "bonding": "shortest distance across 3.47 Å (Cl–S, the film's atom first); contacts within 1.17 times their covalent radii and 0.7 Å of both atoms' shortest: none", "structure": {"cell_A": [[6.35, 0.0, 0.0], [-3.175, 5.499, 0.0], [0.0, 0.0, 60.48]], "symbols": "S Mo S S Mo S S Mo S S Mo S S Mo S S Mo S S Mo S S Mo S S Mo S S Mo S S Mo S S Mo S S Mo S S Mo S S Mo S S Mo S Cl Cl Cl Sc Sc Cl Cl Cl Cl Cl Cl Sc Sc Cl Cl Cl Cl Cl Cl Sc Sc Cl Cl Cl Cl Cl Cl Sc Sc Cl Cl Cl", "substrate_atoms": 48, "positions_from_the_learned_potential_A": [[1.59, 0.92, 7.51], [-0.0, 1.83, 9.07], [1.59, 0.92, 10.62], [-0.0, 1.83, 13.67], [1.59, 0.92, 15.23], [-0.0, 1.83, 16.78], [1.59, 0.92, 19.87], [-0.0, 1.83, 21.43], [1.59, 0.92, 22.98], [0.0, 1.83, 26.04], [1.59, 0.91, 27.59], [0.0, 1.83, 29.15], [-0.0, 3.67, 7.51], [-1.59, 4.58, 9.07], [-0.0, 3.67, 10.62], [-1.59, 4.58, 13.67], [-0.0, 3.67, 15.23], [-1.59, 4.58, 16.78], [-0.0, 3.67, 19.87], [-1.59, 4.58, 21.43], [-0.0, 3.67, 22.98], [-1.59, 4.58, 26.03], [-0.0, 3.66, 27.59], [-1.6, 4.58, 29.15], [4.76, 0.92, 7.51], [3.17, 1.83, 9.07], [4.76, 0.92, 10.62], [3.17, 1.83, 13.67], [4.76, 0.92, 15.23], [3.17, 1.83, 16.78], [4.76, 0.92, 19.87], [3.17, 1.83, 21.43], [4.76, 0.92, 22.98], [3.18, 1.83, 26.04], [4.77, 0.91, 27.59], [3.18, 1.82, 29.15], [3.17, 3.67, 7.51], [1.59, 4.58, 9.07], [3.17, 3.67, 10.62], [1.59, 4.58, 13.67], [3.17, 3.67, 15.23], [1.59, 4.58, 16.78], [3.17, 3.67, 19.87], [1.59, 4.58, 21.43], [3.17, 3.67, 22.98], [1.59, 4.58, 26.04], [3.17, 3.66, 27.59], [1.59, 4.58, 29.15], [3.54, 4.62, 52.97], [0.6, 2.65, 52.97], [3.54, 0.69, 52.97], [1.5, 4.49, 51.55], [1.5, 0.82, 51.55], [5.81, 0.69, 50.13], [2.41, 2.66, 50.13], [-0.54, 4.61, 50.14], [3.55, 0.97, 47.07], [-2.57, 4.48, 47.08], [0.35, 2.52, 47.08], [1.5, 0.82, 45.66], [4.67, 2.66, 45.64], [2.63, 2.51, 44.23], [-0.78, 4.5, 44.23], [-0.52, 0.96, 44.23], [0.37, 2.8, 41.18], [3.78, 0.81, 41.18], [3.53, 4.36, 41.18], [4.67, 2.66, 39.77], [1.5, 4.49, 39.74], [-0.55, 4.34, 38.33], [5.57, 0.83, 38.33], [2.65, 2.79, 38.33], [3.56, 4.63, 35.27], [0.58, 2.66, 35.27], [3.55, 0.72, 35.27], [1.51, 4.51, 33.88], [1.5, 0.84, 33.86], [5.82, 0.69, 32.43], [2.4, 2.68, 32.44], [-0.52, 4.65, 32.44]], "relaxed_positions_A": [[1.59, 0.92, 7.51], [-0.0, 1.83, 9.07], [1.59, 0.92, 10.62], [0.0, 1.83, 13.67], [1.59, 0.92, 15.23], [0.0, 1.83, 16.78], [1.59, 0.92, 19.87], [0.0, 1.83, 21.43], [1.59, 0.92, 22.98], [-0.0, 1.83, 26.05], [1.59, 0.91, 27.6], [0.0, 1.83, 29.16], [-0.0, 3.67, 7.51], [-1.59, 4.58, 9.07], [-0.0, 3.67, 10.62], [-1.59, 4.58, 13.67], [0.0, 3.67, 15.23], [-1.59, 4.58, 16.78], [0.0, 3.67, 19.87], [-1.59, 4.58, 21.43], [0.0, 3.67, 22.98], [-1.59, 4.58, 26.05], [-0.0, 3.66, 27.61], [-1.6, 4.58, 29.16], [4.76, 0.92, 7.51], [3.17, 1.83, 9.07], [4.76, 0.92, 10.62], [3.17, 1.83, 13.67], [4.76, 0.92, 15.23], [3.17, 1.83, 16.78], [4.76, 0.92, 19.87], [3.17, 1.83, 21.43], [4.76, 0.92, 22.98], [3.17, 1.83, 26.05], [4.76, 0.91, 27.6], [3.18, 1.82, 29.16], [3.17, 3.67, 7.51], [1.59, 4.58, 9.07], [3.17, 3.67, 10.62], [1.59, 4.58, 13.67], [3.17, 3.67, 15.23], [1.59, 4.58, 16.78], [3.17, 3.67, 19.87], [1.59, 4.58, 21.43], [3.17, 3.67, 22.98], [1.58, 4.58, 26.05], [3.17, 3.66, 27.61], [1.58, 4.58, 29.16], [3.54, 4.63, 52.96], [0.6, 2.66, 52.96], [3.54, 0.69, 52.96], [1.5, 4.49, 51.54], [1.5, 0.83, 51.54], [5.81, 0.7, 50.12], [2.41, 2.66, 50.12], [-0.54, 4.62, 50.13], [3.55, 0.97, 47.07], [-2.57, 4.48, 47.07], [0.35, 2.53, 47.07], [1.5, 0.83, 45.66], [4.68, 2.66, 45.63], [2.63, 2.52, 44.22], [-0.78, 4.51, 44.22], [-0.52, 0.96, 44.22], [0.38, 2.81, 41.17], [3.78, 0.82, 41.17], [3.53, 4.36, 41.17], [4.68, 2.66, 39.76], [1.5, 4.5, 39.73], [-0.54, 4.35, 38.32], [5.57, 0.84, 38.32], [2.66, 2.8, 38.32], [3.55, 4.63, 35.28], [0.58, 2.67, 35.28], [3.55, 0.72, 35.28], [1.5, 4.51, 33.88], [1.5, 0.84, 33.87], [5.81, 0.7, 32.45], [2.4, 2.68, 32.46], [-0.53, 4.64, 32.46]], "largest_force_eV_per_A": 0.02}, "run_times": ["structure search with the learned potential PET-MAD and D3 (80 atoms): 88 s on 16 vCPUs (Intel Xeon).", "r²SCAN+rVV10 potentials and edges of a bulk crystal in our DFT code, 2 runs (6 to 8 atoms): 5 to 7 s each on 16 vCPUs (AMD EPYC, Intel Xeon).", "HSE06 band edges of a bulk crystal in our DFT code, 2 runs (6 to 8 atoms): 6 to 12 s each on 16 vCPUs (AMD EPYC).", "r²SCAN+rVV10 relaxation of a slab in our DFT code, 3 runs (32 to 80 atoms): 20 to 121 s each on 16 vCPUs (AMD EPYC).", "r²SCAN+rVV10 single point of a slab in our DFT code, 3 runs (32 to 80 atoms): 20 to 62 s each on 16 vCPUs (AMD EPYC)."]}